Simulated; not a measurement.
{"material": "amorphous Sb₁₃As₁₁Se₅₇.₈Te₁₈.₂", "family": "chalcogenide glasses", "design": {"Ge": 0, "As": 11, "Sb": 13, "Si": 0, "Ga": 0, "chalcogens": {"Se": 76, "Te": 24}}, "nominal_atomic_percent": {"Sb": 13, "As": 11, "Se": 57.76, "Te": 18.24}, "method": "One small cell of this glass. Two learned potentials were used, both NEPs fitted to r²SCAN-D3. The second is the first, fitted further with 1,739 structures of Sb with S, Se or Te. The second quenched this cell from the melt, at the density of its own larger glasses. The first's quench, which is also among the runs, only gave the glass's own record its density. r²SCAN-D3 in the DFT code relaxed the atoms without spin, with the volume held, and HSE06 was run on the result. A gap lies between a cell's highest filled and lowest empty levels at Γ. The gap without tail states leaves about four orbitals per hundred atoms out of each band. The formation energy is from the elements' crystals, with no correction. The quench is many orders of magnitude faster than any real melt's, and the glass has no hydrogen or pores, so a deposited film may be denser or lighter. This composition may crystallise or unmix when it is really melted. The potentials' structures are approximate, which can leave the gaps a little too narrow, and the second's haven't been compared with measurements. No glass with Sb and without Ge was compared with measurements.", "check_against_measurements": "None of these values has been checked against measurements.", "atoms_in_the_cell": {"As": 9, "Sb": 11, "Se": 48, "Te": 15}, "shows_crystalline_order": false, "formation_energy_ev_per_atom": -0.025, "r2scan_gap_ev": null, "r2scan_gap_without_tail_states_ev": 1.354, "hse06_gap_ev": null, "hse06_gap_without_tail_states_ev": 1.776, "relaxation": {"converged": true, "largest_force_left_ev_per_angstrom": 0.066}, "structure_from_the_learned_potential": {"cubic_cell_side_angstrom": 13.768, "positions_angstrom": {"As": [[1.374, 10.643, 9.222], [10.818, 5.254, 8.796], [5.11, 3.589, 12.311], [9.268, 6.933, 10.912], [10.208, 3.385, 5.591], [2.368, 4.035, 5.659], [1.446, 1.047, 4.527], [12.207, 3.353, 13.045], [2.052, 7.592, 4.784]], "Sb": [[0.536, 13.228, 11.687], [11.218, 11.956, 9.083], [10.454, 1.98, 2.169], [5.162, 10.129, 4.404], [8.124, 13.221, 0.176], [7.316, 10.152, 11.093], [11.748, 1.768, 9.321], [0.946, 6.052, 11.925], [7.238, 4.195, 9.067], [7.257, 0.076, 9.941], [0.934, 11.113, 5.455]], "Se": [[1.491, 13.023, 8.666], [12.043, 3.863, 7.143], [0.296, 4.544, 4.487], [9.09, 11.968, 11.863], [9.151, 8.814, 2.737], [6.521, 2.672, 0.283], [1.342, 2.138, 6.719], [2.773, 12.907, 5.05], [12.487, 5.722, 13.217], [3.934, 1.62, 11.373], [11.383, 1.555, 4.57], [1.933, 0.771, 1.117], [0.631, 2.657, 12.103], [11.79, 0.166, 11.48], [8.81, 5.583, 7.513], [1.15, 6.163, 3.035], [6.27, 10.26, 2.042], [3.268, 2.545, 3.961], [7.115, 1.687, 3.379], [6.622, 6.323, 0.787], [5.934, 13.535, 6.141], [9.729, 0.126, 8.145], [10.781, 5.156, 4.031], [12.879, 2.491, 1.4], [3.393, 10.913, 10.489], [5.288, 13.56, 11.797], [13.611, 7.485, 9.989], [11.338, 10.273, 6.96], [10.149, 3.586, 10.396], [13.596, 10.756, 11.05], [9.21, 8.029, 13.099], [4.964, 4.938, 7.821], [3.25, 4.104, 0.022], [10.315, 13.208, 1.565], [12.933, 12.198, 3.855], [0.049, 7.797, 6.232], [8.937, 8.854, 9.518], [13.094, 13.369, 7.78], [7.949, 0.625, 5.324], [7.462, 10.449, 5.667], [7.074, 5.965, 10.973], [1.813, 9.599, 3.497], [11.341, 8.998, 12.537], [6.825, 11.516, 8.936], [8.415, 1.874, 12.862], [7.028, 3.963, 4.113], [0.547, 12.718, 0.523], [0.31, 3.067, 9.807]], "Te": [[4.49, 5.481, 1.836], [5.235, 7.253, 4.512], [12.316, 10.042, 0.863], [1.684, 8.239, 13.594], [8.62, 5.157, 2.483], [4.247, 8.524, 10.297], [4.267, 11.182, 0.786], [5.214, 7.395, 7.333], [1.131, 6.434, 8.098], [11.624, 8.148, 2.745], [4.334, 0.059, 1.608], [8.634, 8.281, 5.176], [4.345, 7.937, 13.007], [5.263, 1.209, 8.117], [10.743, 11.832, 5.097]]}}, "structure_relaxed_by_dft": {"cubic_cell_side_angstrom": 13.768, "positions_angstrom": {"As": [[1.239, 10.575, 9.225], [11.033, 5.315, 8.857], [4.983, 3.861, 12.559], [9.232, 6.944, 10.9], [10.161, 3.481, 5.658], [2.803, 3.853, 5.334], [1.542, 0.958, 4.554], [12.339, 3.191, 13.055], [1.823, 7.46, 4.651]], "Sb": [[0.673, 13.097, 11.871], [11.105, 12.141, 9.515], [10.7, 2.192, 2.197], [5.127, 10.338, 4.096], [8.204, 13.344, 0.389], [7.271, 10.193, 11.369], [11.904, 1.855, 9.017], [0.956, 6.018, 11.819], [7.312, 4.338, 8.956], [6.754, 0.137, 10.159], [0.728, 10.948, 5.385]], "Se": [[1.355, 12.994, 8.861], [12.082, 3.953, 7.086], [0.597, 4.345, 4.482], [9.115, 11.886, 12.192], [9.542, 9.321, 3.065], [6.053, 2.311, 0.224], [1.646, 2.236, 6.687], [2.626, 12.716, 5.224], [12.439, 5.596, 12.965], [3.963, 2.303, 10.855], [11.408, 1.595, 4.633], [2.061, 0.367, 1.287], [0.688, 2.579, 12.056], [11.928, 0.124, 11.342], [8.971, 5.833, 7.648], [0.945, 6.047, 2.867], [6.362, 10.143, 1.767], [3.558, 2.101, 3.839], [7.342, 1.83, 3.309], [6.497, 5.995, 0.788], [5.977, 13.575, 5.979], [9.652, 0.289, 8.466], [10.845, 5.232, 4.226], [13.176, 2.632, 1.477], [3.469, 10.661, 10.124], [4.413, 0.115, 11.529], [0.162, 7.623, 9.836], [10.695, 9.959, 6.648], [10.263, 3.516, 10.267], [13.524, 10.722, 11.128], [9.183, 7.829, 13.154], [5.156, 5.276, 7.73], [3.186, 3.898, 0.372], [10.577, 13.466, 1.401], [12.727, 11.975, 3.774], [13.621, 7.586, 6.067], [8.82, 8.968, 9.691], [13.036, 12.849, 7.64], [8.029, 0.687, 5.21], [7.25, 10.83, 5.662], [7.126, 5.82, 11.115], [1.812, 9.524, 3.415], [11.332, 8.767, 12.601], [6.678, 11.531, 9.202], [8.248, 1.973, 13.108], [7.114, 4.099, 4.059], [0.654, 12.326, 0.69], [0.386, 3.571, 9.912]], "Te": [[4.27, 5.725, 1.947], [5.724, 7.569, 4.402], [11.934, 10.024, 0.933], [1.457, 8.283, 13.486], [8.582, 5.448, 2.561], [4.168, 8.225, 10.254], [4.517, 10.972, 0.198], [5.428, 7.75, 7.243], [0.978, 6.166, 7.892], [11.794, 8.025, 2.827], [4.376, 13.181, 1.91], [8.668, 8.694, 5.376], [4.108, 7.721, 13.061], [5.242, 1.2, 7.973], [10.824, 12.211, 5.485]]}}, "notes_on_the_results": {"why_null": "Values of r2scan_gap_ev and hse06_gap_ev that aren't known to be sound are left out."}, "run_times": ["the first learned potential's quench at 0.5 K/ps in LAMMPS, 4 melts to a run, 4 runs (400 atoms): 5,369 to 5,962 s each on 4 vCPUs (AMD EPYC).", "the second learned potential's quench at 0.5 K/ps in LAMMPS, 16 melts to a run: 4,657 s on 16 vCPUs (Intel Xeon).", "the second learned potential's quench of small cells in LAMMPS, 6 cells to a run: 161 s on 8 vCPUs (AMD EPYC).", "r²SCAN-D3 relaxation of the atoms in the DFT code, 6 cells to a run: 728 s on 16 vCPUs (AMD EPYC).", "HSE06 single point, 6 cells to a run: 197 s on 16 vCPUs (AMD EPYC).", "r²SCAN-D3 single point, 6 cells to a run: 77 s on 16 vCPUs (AMD EPYC)."]}